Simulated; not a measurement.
{"property": "local vibrational modes of a defect", "host": "wurtzite AlN", "formula": "AlN", "defect": "B on a site of Al paired with S on a site of N", "symbol": "B_Al–S_N", "charge": "-1", "space_group_of_the_host": "P6_3mc", "series": ["Local modes of B on a site of Al paired with another defect, in wurtzite AlN", "Local modes of B_Al–S_N in wurtzite AlN, by charge", "Local modes of B_Al–S_N(-1) across hosts"], "method": "Every value is calculated by DFT, and not measured, in the plane-wave PAW program VASP 6.6.1, and is in the meta-GGA r²SCAN unless it's under another method's name. The cell has 160 sites, on the lattice of r²SCAN in our DFT code, with one mean-value k-point, a cutoff of 500 eV and the PAW files Al, B_GW, N_GW_new and S_GW. Its charge has a uniform background, and its forces no correction for that. Each run began with a rough one in PBEsol, from neutral atoms, whose mismatch in charge can set off a BRMIX warning there. The form and spin that it starts from were the lowest at this charge in HSE06, in a search of many sites, shapes and spins in our DFT code, on an earlier build, in which this charge is stable for some Fermi levels. That leaves out states whose carrier spreads into the host's bands. Such a search misses a lower form in about 4% of cases. r²SCAN relaxed that start, and moved the light atom (B#1) by ±0.02 Å along three axes. The other force constants began as the perfect supercell's in r²SCAN, with guessed springs for new bonds. Those that a local mode needs were then calculated, by further moves along it, until at least 95% of it lay along calculated moves. That analysis is by our own code. To compare methods, r²SCAN, the screened hybrid HSE06 and the GGAs PBEsol and RPBE were each set to relax the defect in a cell of 72 sites with one k-point, and to move one light atom there along its stiffest axis. All keep that one lattice. Each method's own would change its values. There is no dispersion term, spin–orbit coupling, temperature or zero-point expansion of the lattice.", "lab_check": "For modes of heavier atoms, r²SCAN passed a check against 45 measured lines in semiconductors, with none in an oxide. It found no mode for one. Its harmonic values of the rest were 2.0% off on average and 9% at worst, and its changes between defects in one host were 8% off, with the right sign in 269 of the 270 that were over 3%. HSE06 was about 2% off, and PBEsol and RPBE 3 to 4% too low. Over both H and heavier atoms, 45 isotope shifts were 4.6% off. Most of the measured lines were read in abstracts, reviews and tables, and no mode in a gap of the host's bands was among them.", "known_error": "Most defects' modes in such crystals differ by under 3% between this cell and a smaller one. But among those for which the smaller was given up, as here, they differed by up to 15%, and no cell larger than this one was tried. Harder PAW files at 950 eV changed 115 defects' modes by 0.5% on average and 7% at most. Moving every atom changed three defects' by at most 0.2%. A mode near a band's edge can count as local in one cell and not in another, and one can be missed if it's weakly localised, above all in a gap, or if it lies mostly on a displaced neighbour. Under 1,000 cm⁻¹ HSE06's values, which come from its forces, are now and then rough. ", "definitions": "A local mode here lies outside the perfect crystal's phonon bands (over 1% above their top, or in a gap and 2.5% clear of them), and has at least 30% of its kinetic energy on the light atoms and their neighbours. The defect's other atoms may have modes of their own, which are given apart, and only where they were calculated and lie over 2% above the bands. The point group is that of the atoms within about 3 Å of the defect, to 0.05 Å. Modes that it makes degenerate are given as one, at their mean, since the cell's shape and its k-points can split them, and can lower the point group too. Wavenumbers are harmonic unless they're called anharmonic, and are for each element's commonest isotope. Whether a mode shows in infrared absorption or Raman scattering isn't calculated. A light atom's force constants and own wavenumbers are with every other atom held, along its three principal axes, and aren't lines of a spectrum. Its quartiles are those of the wavenumbers among which its kinetic energy along that axis is shared once all atoms move. Inside the host's bands these are rough, since they rest mostly on the perfect crystal's force constants, and are no sharp lines. A small v is a vacancy.", "notes": ["A smaller cell, of 72 sites, was tried first and given up. A light atom's bond came out 0.9% off the search's."], "structure_in_r²SCAN": {"shape": "One B lies 0.95 Å from a 4-fold site of Al, with 3 N at 1.68 to 1.70 Å and 2 Al at 2.19 to 2.20 Å. One S lies on a 4-fold site of N, with 3 Al at 2.17 to 2.20 Å and 1 B at 2.73 Å. Those two atoms are 2.73 Å apart.", "point_group": "Cs", "atoms_Å": {"B#1": "0.000 0.000 0.000", "N#2": "-0.776 1.226 -0.845", "N#3": "0.666 -1.293 -0.852", "N#4": "-0.689 -0.396 1.501", "Al#5": "2.161 -0.306 -0.202", "Al#6": "0.826 2.033 -0.204", "S#7": "-2.249 -1.288 -0.842"}, "largest_force_left_eV/Å": 0.01}, "electrons_in_r²SCAN": {"net_spin_μB": 0, "least_gap_within_one_spin_at_the_k_point_eV": 2.08, "energies_of_other_net_spins_above_it_unrelaxed_with_72_sites_and_one_k_point_eV": {"2 μB": 2.34}}, "top_of_the_host's_phonon_bands_in_r²SCAN": "898 cm⁻¹, from the force constants of a perfect cell of 160 sites. Those lack the long-range field of the longest longitudinal optical waves, which may lie higher, or in a gap. Without that field a gap among the optical bands can also close, and a mode in it then isn't listed.", "local_modes": "In r²SCAN none was found about B#1, whose motion is shared among the host's own modes, or only weakly localised.", "light_atoms_in_r²SCAN": [{"atom": "B#1", "neighbours_Å": {"N#2": 1.679, "N#3": 1.686, "N#4": 1.698, "Al#5": 2.192, "Al#6": 2.204}, "principal_axes": [{"axis": "-0.88 -0.46 -0.08", "force_constant_eV/Å²": 19.0, "own_wavenumber_cm⁻¹": 684, "quartiles_cm⁻¹": [650, 720, 760]}, {"axis": "-0.46 0.89 -0.03", "force_constant_eV/Å²": 14.3, "own_wavenumber_cm⁻¹": 594, "quartiles_cm⁻¹": [520, 580, 690]}, {"axis": "-0.09 -0.01 1.00", "force_constant_eV/Å²": 12.5, "own_wavenumber_cm⁻¹": 556, "quartiles_cm⁻¹": [480, 530, 580]}]}], "own_wavenumber_of_B#1_along_its_stiffest_axis": {"by_method_with_72_sites_and_one_k_point_cm⁻¹": {"r²SCAN": 686, "HSE06": 691, "PBEsol": 628, "RPBE": 648}, "methods'_range_as_%_of_their_mean": 9.4}, "bonds_by_method_with_72_sites_and_one_k_point_Å": {"mean from B#1 to N#2, N#3 and N#4": {"r²SCAN": 1.692, "HSE06": 1.679, "PBEsol": 1.661, "RPBE": 1.673}}, "host_crystal": {"primitive_cell_Å": ["3.1071 0.0000 0.0000", "-1.5536 2.6908 0.0000", "0.0000 0.0000 4.9789"], "supercell_matrices": {"160 sites": [[-4, 0, 0], [1, -2, 2], [2, 5, 0]], "72 sites": [[-3, -1, -1], [3, 1, -1], [0, -3, 1]]}}, "run_times": ["r²SCAN relaxation, force constants and local modes, in VASP, in the small cell (72 atoms): 2,238 s on 16 vCPUs (Intel Xeon).", "r²SCAN relaxation, force constants and local modes, in VASP, in the main cell (160 atoms): 7,118 s on 16 vCPUs (Intel Xeon).", "r²SCAN relaxation and displacements, in VASP, in the small cell (72 atoms): 461 s on 16 vCPUs (AMD EPYC).", "HSE06 relaxation and displacements, in VASP, in the small cell (72 atoms): 472 s on 16 vCPUs (AMD EPYC).", "PBEsol relaxation and displacements, in VASP, in the small cell (72 atoms): 113 s on 16 vCPUs (AMD EPYC).", "RPBE relaxation and displacements, in VASP, in the small cell (72 atoms): 131 s on 16 vCPUs (AMD EPYC).", "r²SCAN single point at another spin, in VASP, in the small cell (72 atoms): 84 s on 16 vCPUs (AMD EPYC)."]}